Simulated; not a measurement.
{"property": "binding of a point defect to a dislocation", "host": "Ta", "host_structure": "bcc", "dislocation": "⟨100⟩ edge dislocation", "burgers_vector": "⟨100⟩, 3.28 Å long", "line": "⟨011⟩", "glide_plane": "{011}", "defect": "In in place of Ta", "series": ["Substitutes for Ta, and its vacancy, at the ⟨100⟩ edge dislocation in Ta, by defect", "In in place of Ta at the dislocations of Ta, by dislocation", "Substitutional In at the ⟨100⟩ edge dislocation in bcc elements, by host"], "definition": "The defect's energy in the perfect crystal less that at its best place found at the core, each over the same cell without it, so that a positive value means attraction. The defect is defined by the atoms added and removed, and may take any shape.", "cell": "A periodic cell of 408 atoms, 9.3 Å long along the line, has two straight dislocations of opposite sign. Each lies 19 Å from the nearest other, and the cell was strained to cancel its mean normal stresses across the line, which leaves shear stresses of up to 0.1 GPa. One dislocation takes the defect.", "method": "Plane-wave PAW DFT in our DFT code, at 0 K, with no vibrations or spin–orbit coupling. Every run has a cutoff of 330 eV (the middle of its fade, and below the program's default for many elements), with our DFT code's larger frozen core for Ta, and Gaussian smearing of 0.25 eV. PBEsol relaxed the structures, at its own lattice. The values in r²SCAN and RPBE are single points on those, scaled to each one's own volume. Each supercell's energy follows our DFT code's search for lower electronic states, magnetic ones included. The reference is a perfect supercell of 252 atoms with the same length along the line. Forces are under 0.02 eV/Å, with the atoms over 11 Å across the line from the defect held, on a 1×1×2 k-mesh that is shifted by a quarter step. Half-shifted meshes of 2×2×7 and 3×3×7 in the two cells, run from the same moments with no new search, change PBEsol's binding by +0.01 eV, which is added to each method's value. They also decide between places within 0.08 eV.", "search": "At the core the learned potential PET-MAD made 47 relaxations, from unlike sites and from random leaps. DFT relaxed 4 structures: the lowest of those and some sites picked for their strain or bonding. The perfect crystal was searched likewise, with 1 in DFT.", "known_errors": "This kind of calculation narrowly missed its check against measurements. r²SCAN gave 9 of 13 bindings within a factor of 1.5 (median error 18%), while H in Al, N in Fe, O in Ta and Ag in Al were 36 to 70% too weak. Differences between like cases had 13 of 16 signs right, but a median error of 53%, where 50% was allowed. That covers only the hosts Al, Fe, Ni, Cu, Ag, Ta and W. In a test with embedded-atom potentials, this cell bound a vacancy 25% more strongly in W and 1% more strongly in Fe than a cell over twice as wide. In 5 DFT repeats, a line at least half as long again changed the binding by 0.015 eV (3%) on average. In 11 random cases, a search twice as wide and from another seed changed none by over 0.03 eV (3%). On nine bindings in Al, Cu, Mo and W, eight of them in smaller cells, r²SCAN in VASP differed by 0.012 eV (2%) on average, and by at most 0.035 eV (9%). On 27 in Al, Nb and Ta it differed by 0.029 eV (4%) on average, and most for Fe, whose moments differed too: by 0.12 eV (14%) in Ta, and by 0.23 eV in Nb, where our DFT code found no binding. In 58 tests of r²SCAN, PBEsol and RPBE on small cells, these settings gave forces within 0.5% of those at 600 eV with the default cores.", "binding_energy_eV": {"PBEsol": 0.31, "r²SCAN": 0.21, "RPBE": 0.3}, "agreement": "All find attraction. They span 0.10 eV, or 37% of their mean size.", "by_place": {"about": "PBEsol's binding at each unlike place that it relaxed, on the relaxations' mesh, plus the finer meshes' change of the best place's binding. So the other rows can be 0.1 eV off.", "columns": ["x from the core's middle (Å)", "y", "the clean site's volume (% over the crystal's)", "nearest atoms", "binding (eV)"], "rows": [[-1.7, 1.7, 15.1, "12 Ta at 2.77–3.39 Å", 0.31], [0.3, -1.1, -9.6, "11 Ta at 2.74–3.19 Å", 0.24], [0.6, 1.6, 23.6, "10 Ta at 2.79–3.44 Å", 0.19], [-13.6, -0.2, 0.0, "14 Ta at 2.92–3.30 Å", -0.04, "between the dislocations"]]}, "structures_in_PBEsol": {"about": "Of the main states. Atoms are given in Å from the guest, with z along the line, and at the core y normal to {011}. The crystal's nearest neighbours are 2.84 Å apart. A Löwdin charge depends on its basis, and suits only a comparison of the two places.", "clean_core": {"atoms_unlike_the_crystal's_by_common_neighbour_analysis_in_4.64_ang_of_line": {"other": 10}}, "at_the_core": {"ang_from_the_core's_middle": 2.4, "side": "away from the extra half-plane (stretched)", "clean_site's_Voronoi_volume_percent_over_the_crystal's": 15.1, "nearest_atoms": "12 Ta at 2.77–3.39 Å", "ang_off_its_site": 0.11, "host_atoms_that_moved_over_0.3_bonds": 0, "Lowdin_charge_e": -0.74, "moment_added_to_the_cell_muB": 0.0, "atoms": ["In 0.00 0.00 0.00", "Ta 0.68 -2.69 0.01", "Ta -1.63 2.33 0.00", "Ta 2.20 2.00 0.00", "Ta -1.98 0.18 -2.32", "Ta -1.98 0.18 2.33", "Ta 0.33 2.02 -2.31", "Ta 0.33 2.01 2.31", "Ta -2.29 -2.20 0.01", "Ta -0.76 -2.30 -2.32", "Ta -0.76 -2.30 2.33", "Ta 2.45 -0.13 2.35", "Ta 2.44 -0.13 -2.36", "Ta -3.66 0.23 0.00", "Ta 2.04 -2.81 -2.31", "Ta 2.04 -2.81 2.32", "Ta 3.45 -2.50 0.01"]}, "in_the_perfect_crystal": {"nearest_atoms": "14 Ta at 2.92–3.28 Å", "ang_off_its_site": 0.0, "host_atoms_that_moved_over_0.3_bonds": 0, "Lowdin_charge_e": -0.74, "moment_added_to_the_cell_muB": 0.0, "atoms": ["In 0.00 0.00 0.00", "Ta 1.69 0.01 -2.39", "Ta -1.69 -0.01 2.39", "Ta -1.69 0.00 -2.39", "Ta 1.69 0.00 2.39", "Ta -1.69 -2.39 0.00", "Ta 1.69 2.39 0.00", "Ta -1.69 2.39 0.00", "Ta 1.69 -2.39 0.01", "Ta 0.00 -2.32 -2.32", "Ta -3.28 0.00 0.00", "Ta 0.00 2.32 2.32", "Ta 3.28 0.00 0.00", "Ta 0.00 2.32 -2.32", "Ta 0.00 -2.32 2.32"]}}, "run_times": ["PBEsol relaxation of the host alone in the dipole's cell, with a search for lower electronic states, in our DFT code (408 atoms): 94 s on one H100.", "a search of a defect's sites and shapes, with the learned potential PET-MAD, 2 runs (252 to 408 atoms): 92 to 187 s each on 16 vCPUs (AMD EPYC).", "PBEsol relaxation of the defect in the dipole's cell, with a search for lower electronic states, in our DFT code, 4 runs (408 atoms): 91 to 94 s each on one H100.", "PBEsol single point of the host alone in the dipole's cell, on a finer mesh, in our DFT code (408 atoms): 31 s on one H100.", "PBEsol single point of the defect in the dipole's cell, on a finer mesh, in our DFT code, 2 runs (408 atoms): 29 s each on one H100.", "r²SCAN single point of the defect in the dipole's cell, with a search for lower electronic states, in our DFT code (408 atoms): 137 s on one H100.", "r²SCAN single point of the host alone in the dipole's cell, with a search for lower electronic states, in our DFT code (408 atoms): 131 s on one H100.", "RPBE single point of the defect in the dipole's cell, with a search for lower electronic states, in our DFT code (408 atoms): 80 s on one H100.", "RPBE single point of the host alone in the dipole's cell, with a search for lower electronic states, in our DFT code (408 atoms): 87 s on one H100.", "PBEsol relaxation of the host alone in the perfect supercell, with a search for lower electronic states, in our DFT code (252 atoms): 33 s on one H100.", "PBEsol relaxation of the defect in the perfect supercell, with a search for lower electronic states, in our DFT code (252 atoms): 36 s on one H100.", "PBEsol single point of the host alone in the perfect supercell, on a finer mesh, in our DFT code (252 atoms): 27 s on one H100.", "PBEsol single point of the defect in the perfect supercell, on a finer mesh, in our DFT code (252 atoms): 24 s on one H100.", "r²SCAN single point of the defect in the perfect supercell, with a search for lower electronic states, in our DFT code (252 atoms): 52 s on one H100.", "r²SCAN single point of the host alone in the perfect supercell, with a search for lower electronic states, in our DFT code (252 atoms): 57 s on one H100.", "RPBE single point of the defect in the perfect supercell, with a search for lower electronic states, in our DFT code (252 atoms): 33 s on one H100.", "RPBE single point of the host alone in the perfect supercell, with a search for lower electronic states, in our DFT code (252 atoms): 38 s on one H100."]}